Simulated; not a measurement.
{"material": "amorphous As₄₈Si₁₀Te₄₂", "family": "chalcogenide glasses", "design": {"Ge": 0, "As": 48, "Sb": 0, "Si": 10, "Ga": 0, "chalcogens": {"Te": 100}}, "nominal_atomic_percent": {"As": 48, "Si": 10, "Te": 42.0}, "method": "One small cell of this glass, which a learned potential quenched from the melt. r²SCAN-D3 in the DFT code relaxed the atoms without spin, in a cell whose volume the potential had set, and HSE06 was run on the result. A gap lies between a cell's highest filled and lowest empty levels at Γ. The gap without tail states leaves about four orbitals per hundred atoms out of each band. The formation energy is from the elements' crystals, with no correction. The quench is many orders of magnitude faster than any real melt's, and the glass has no hydrogen or pores, so a deposited film may be denser or lighter. This composition may crystallise or unmix when it is really melted. In tests r²SCAN-D3 lowered the potential's resting cells by 20 to 75 meV/atom, so the potential's structures are approximate.", "check_against_measurements": "None of these values has been checked against measurements.", "atoms_in_the_cell": {"As": 38, "Si": 8, "Te": 33}, "shows_crystalline_order": false, "formation_energy_ev_per_atom": 0.08, "r2scan_gap_ev": 0.991, "r2scan_gap_without_tail_states_ev": 1.349, "hse06_gap_ev": 1.336, "hse06_gap_without_tail_states_ev": 1.738, "relaxation": {"converged": true, "steps": 22, "energy_change_ev": -2.385, "largest_force_left_ev_per_angstrom": 0.049}, "structure_from_the_learned_potential": {"cubic_cell_side_angstrom": 13.509, "positions_angstrom": {"As": [[12.404, 11.047, 0.809], [0.564, 1.472, 10.591], [4.085, 8.083, 6.527], [8.733, 10.4, 5.051], [11.197, 12.159, 2.701], [2.991, 9.153, 0.291], [10.408, 1.788, 11.202], [3.517, 7.691, 10.147], [7.528, 8.197, 5.174], [7.434, 2.181, 8.959], [4.653, 4.87, 4.013], [5.818, 5.596, 6.149], [0.678, 3.147, 8.753], [5.889, 11.369, 5.889], [4.627, 6.113, 11.714], [13.147, 11.031, 7.396], [10.589, 0.108, 13.053], [11.077, 4.254, 4.019], [13.138, 5.646, 3.484], [8.821, 1.284, 0.935], [11.183, 7.768, 1.842], [2.112, 12.424, 4.929], [3.714, 12.061, 6.876], [5.322, 9.254, 4.739], [1.201, 9.686, 8.829], [2.806, 3.56, 5.228], [12.417, 0.737, 5.78], [9.179, 10.192, 7.493], [11.114, 6.269, 8.926], [6.803, 0.01, 0.32], [0.397, 4.005, 1.794], [11.668, 7.184, 6.67], [13.051, 0.19, 3.435], [13.337, 8.984, 1.858], [6.107, 8.45, 1.334], [4.187, 7.004, 0.707], [5.096, 1.511, 1.503], [1.011, 10.222, 5.257]], "Si": [[11.434, 9.378, 7.689], [0.698, 4.692, 5.395], [9.68, 12.518, 7.803], [5.615, 12.48, 3.796], [2.665, 9.927, 6.939], [12.402, 3.146, 5.679], [8.756, 2.799, 12.603], [3.608, 9.599, 11.556]], "Te": [[2.104, 2.419, 2.974], [0.692, 6.615, 7.102], [5.476, 8.658, 8.66], [2.282, 4.828, 11.956], [4.297, 4.578, 8.096], [11.541, 6.029, 13.342], [5.923, 1.459, 4.007], [8.277, 4.566, 6.462], [2.203, 11.43, 10.518], [8.5, 6.063, 8.779], [10.208, 9.718, 0.201], [11.764, 2.393, 2.213], [9.679, 0.403, 5.682], [5.892, 3.916, 0.905], [2.884, 2.165, 11.673], [11.344, 8.653, 10.122], [3.166, 6.929, 3.402], [5.038, 1.941, 7.897], [1.529, 1.303, 7.107], [7.193, 8.189, 12.452], [7.62, 13.09, 9.226], [0.763, 7.996, 13.069], [5.936, 10.569, 11.704], [12.521, 3.136, 11.924], [11.212, 9.984, 4.238], [11.759, 12.729, 9.198], [6.539, 2.755, 11.442], [8.9, 5.139, 13.478], [11.602, 3.285, 8.075], [7.745, 7.018, 2.839], [3.394, 11.838, 2.735], [7.405, 11.695, 2.18], [9.194, 11.803, 11.795]]}}, "structure_relaxed_by_dft": {"cubic_cell_side_angstrom": 13.509, "positions_angstrom": {"As": [[12.475, 10.811, 0.693], [0.586, 1.514, 10.703], [4.268, 8.034, 6.708], [8.691, 10.49, 4.919], [11.195, 12.09, 2.412], [2.741, 8.939, 0.227], [10.626, 2.089, 11.423], [3.671, 7.767, 10.144], [7.655, 8.187, 4.864], [7.735, 2.183, 8.903], [4.776, 4.401, 3.892], [6.06, 5.643, 5.712], [0.564, 3.14, 8.887], [5.823, 11.279, 5.734], [4.888, 6.264, 11.69], [13.131, 10.738, 7.273], [10.646, 0.474, 13.338], [11.174, 3.918, 3.801], [13.029, 5.604, 3.755], [8.837, 1.727, 1.099], [11.066, 7.801, 2.169], [1.966, 12.237, 4.945], [3.717, 11.958, 6.788], [5.318, 9.081, 4.718], [1.152, 9.492, 8.784], [2.648, 3.566, 5.627], [12.413, 0.507, 5.562], [9.1, 10.059, 7.318], [10.849, 6.073, 8.939], [6.883, 0.427, 0.349], [1.254, 4.702, 2.235], [11.498, 6.944, 6.711], [13.008, 0.095, 3.21], [13.345, 8.787, 1.887], [5.938, 8.817, 1.136], [4.293, 7.037, 0.487], [5.162, 1.777, 1.606], [0.99, 9.925, 5.309]], "Si": [[11.316, 9.174, 7.642], [0.487, 4.587, 5.675], [9.547, 12.377, 7.753], [5.462, 12.415, 3.683], [2.703, 9.809, 6.963], [12.326, 2.906, 5.692], [8.866, 3.125, 12.645], [3.355, 9.647, 11.585]], "Te": [[1.928, 2.417, 3.381], [0.492, 6.456, 7.393], [5.607, 8.9, 8.794], [2.819, 4.671, 12.409], [4.676, 4.807, 7.909], [11.391, 5.78, 0.347], [5.693, 1.353, 4.158], [8.284, 4.327, 6.102], [1.724, 11.305, 10.596], [8.247, 5.831, 8.444], [10.201, 9.55, 0.346], [12.175, 2.329, 1.96], [9.776, 0.321, 5.656], [6.363, 4.179, 1.744], [3.049, 2.079, 11.458], [11.013, 8.557, 10.053], [2.938, 6.316, 3.562], [5.287, 2.135, 7.913], [1.846, 1.593, 7.22], [7.043, 9.108, 12.287], [7.347, 13.055, 8.743], [0.533, 7.692, 13.105], [5.317, 11.187, 11.835], [12.812, 3.458, 11.945], [11.193, 10.181, 4.216], [11.366, 12.406, 9.591], [6.743, 2.696, 11.344], [8.924, 5.652, 12.626], [11.467, 2.885, 8.114], [7.723, 7.331, 2.373], [3.251, 11.713, 2.73], [7.351, 11.957, 2.088], [9.628, 12.081, 11.746]]}}, "run_times": ["a learned potential's quench at 0.5 K/ps in LAMMPS, 4 melts to a run, 4 runs (400 atoms): 5,954 to 6,341 s each on 4 vCPUs (AMD EPYC).", "a learned potential's quench of 6 small cells in LAMMPS (79 atoms): 211 s on 4 vCPUs (AMD EPYC).", "r²SCAN-D3 relaxation, 6 runs (79 to 80 atoms): 232 to 678 s each on 16 vCPUs (Intel Xeon).", "r²SCAN-D3 single point, 6 runs (79 to 80 atoms): 11 to 27 s each on 16 vCPUs (AMD EPYC, Intel Xeon).", "HSE06 single point, 6 runs (79 to 80 atoms): 32 to 94 s each on 16 vCPUs (AMD EPYC, Intel Xeon)."]}